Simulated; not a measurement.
{"series": "The cleavage of wurtzite SiC", "what_changes": "the plane", "about": "These values are gathered from the members' own records, and the series may have further members that aren't given here. A pair of members is compared in the methods that have both. The methods disagree on it if two put it in opposite orders, each by more than any stated margin, and it's otherwise too close to tell if one is within that margin. Signs are counted likewise. A percentage is null where the mean size is within the margin. Agreement between methods doesn't show that they're right.", "quantities": [{"quantity": "the lowest relaxed work of separation, in J/m²", "methods_and_checks": ["The work of separation is the energy to part the crystal at a cut, per unit area, and so is the sum of the two new faces' energies. The rigid one moves the two sides apart with no atom relaxed, and the traction is its slope with the opening. r²SCAN relaxed a member in VASP 6.6.1 (a patched build), and any other functional is a single point on its structures, strained to its own lattice but for HSE06 and r²SCAN+rVV10. On the cases calculated so far, the main method missed its check against published measurements, most of them taken from abstracts or at second hand: Griffith's toughness was off by 31% (0.18 MPa√m) at the median of 37 measured planes of brittle crystals, and too low in 25, and the order was right in 92% of the pairs whose measurements differ by over 30%. The plane of lowest toughness was one that is seen to cleave most readily in 36 of 47 crystals."], "members": [{"member": "(0 0 0 1)", "note": "The cut's two faces differ, and charge or a field can pass between them through so thin a slab. The work may then depend on its thickness. The rigid cut has no gap, as is usual for a polar cut, whose work may be much lower with a stepped cut in a larger cell than was searched.", "r2SCAN": 7.08, "PBEsol": 7.49, "r2SCAN+rVV10": 7.53, "HSE06": 7.33}, {"member": "(1 0 -1 0)", "r2SCAN": 5.23, "PBEsol": 5.14, "r2SCAN+rVV10": 5.69, "HSE06": 5.27}], "agreement": {"margin": 0.03, "all methods": {"on_each_member's_sign": {"agree": 2, "disagree": 0}, "on_each_pair's_order": {"agree": 1, "disagree": 0}}, "PBEsol against r2SCAN": {"on_each_member's_sign": {"agree": 2, "disagree": 0}, "on_each_pair's_order": {"agree": 1, "disagree": 0}, "mean_difference": 0.16, "mean_absolute_difference_as_percent_of_the_mean_size": 4.1, "mean_absolute_difference_in_changes_between_members_as_percent_of_their_mean_size": 27.0}, "r2SCAN+rVV10 against r2SCAN": {"on_each_member's_sign": {"agree": 2, "disagree": 0}, "on_each_pair's_order": {"agree": 1, "disagree": 0}, "mean_difference": 0.455, "mean_absolute_difference_as_percent_of_the_mean_size": 7.4, "mean_absolute_difference_in_changes_between_members_as_percent_of_their_mean_size": 0.5}, "HSE06 against r2SCAN": {"on_each_member's_sign": {"agree": 2, "disagree": 0}, "on_each_pair's_order": {"agree": 1, "disagree": 0}, "mean_difference": 0.145, "mean_absolute_difference_as_percent_of_the_mean_size": 2.4, "mean_absolute_difference_in_changes_between_members_as_percent_of_their_mean_size": 11.4}}}, {"quantity": "the rigid work of separation, in J/m²", "methods_and_checks": ["The work of separation is the energy to part the crystal at a cut, per unit area, and so is the sum of the two new faces' energies. The rigid one moves the two sides apart with no atom relaxed, and the traction is its slope with the opening. r²SCAN relaxed a member in VASP 6.6.1 (a patched build), and any other functional is a single point on its structures, strained to its own lattice but for HSE06 and r²SCAN+rVV10. On the cases calculated so far, the main method missed its check against published measurements, most of them taken from abstracts or at second hand: Griffith's toughness was off by 31% (0.18 MPa√m) at the median of 37 measured planes of brittle crystals, and too low in 25, and the order was right in 92% of the pairs whose measurements differ by over 30%. The plane of lowest toughness was one that is seen to cleave most readily in 36 of 47 crystals."], "members": [{"member": "(0 0 0 1)", "note": "The cut's two faces differ, and charge or a field can pass between them through so thin a slab. The work may then depend on its thickness. The rigid cut has no gap, as is usual for a polar cut, whose work may be much lower with a stepped cut in a larger cell than was searched.", "r2SCAN": 7.58, "PBEsol": 7.98, "r2SCAN+rVV10": 8.03}, {"member": "(1 0 -1 0)", "r2SCAN": 6.73, "PBEsol": 6.47, "r2SCAN+rVV10": 7.17}], "agreement": {"margin": 0.03, "all methods": {"on_each_member's_sign": {"agree": 2, "disagree": 0}, "on_each_pair's_order": {"agree": 1, "disagree": 0}}, "PBEsol against r2SCAN": {"on_each_member's_sign": {"agree": 2, "disagree": 0}, "on_each_pair's_order": {"agree": 1, "disagree": 0}, "mean_difference": 0.07, "mean_absolute_difference_as_percent_of_the_mean_size": 4.6, "mean_absolute_difference_in_changes_between_members_as_percent_of_their_mean_size": 77.6}, "r2SCAN+rVV10 against r2SCAN": {"on_each_member's_sign": {"agree": 2, "disagree": 0}, "on_each_pair's_order": {"agree": 1, "disagree": 0}, "mean_difference": 0.445, "mean_absolute_difference_as_percent_of_the_mean_size": 6.2, "mean_absolute_difference_in_changes_between_members_as_percent_of_their_mean_size": 1.2}}}, {"quantity": "the peak of the rigid traction, in GPa", "methods_and_checks": ["The work of separation is the energy to part the crystal at a cut, per unit area, and so is the sum of the two new faces' energies. The rigid one moves the two sides apart with no atom relaxed, and the traction is its slope with the opening. r²SCAN relaxed a member in VASP 6.6.1 (a patched build), and any other functional is a single point on its structures, strained to its own lattice but for HSE06 and r²SCAN+rVV10. On the cases calculated so far, the main method missed its check against published measurements, most of them taken from abstracts or at second hand: Griffith's toughness was off by 31% (0.18 MPa√m) at the median of 37 measured planes of brittle crystals, and too low in 25, and the order was right in 92% of the pairs whose measurements differ by over 30%. The plane of lowest toughness was one that is seen to cleave most readily in 36 of 47 crystals."], "members": [{"member": "(0 0 0 1)", "note": "The cut's two faces differ, and charge or a field can pass between them through so thin a slab. The work may then depend on its thickness. The rigid cut has no gap, as is usual for a polar cut, whose work may be much lower with a stepped cut in a larger cell than was searched.", "r2SCAN": 57.6, "PBEsol": 55.8, "r2SCAN+rVV10": 58.4}, {"member": "(1 0 -1 0)", "r2SCAN": 54.7, "PBEsol": 53.0, "r2SCAN+rVV10": 55.5}], "agreement": {"margin": 0.3, "all methods": {"on_each_member's_sign": {"agree": 2, "disagree": 0}, "on_each_pair's_order": {"agree": 1, "disagree": 0}}, "PBEsol against r2SCAN": {"on_each_member's_sign": {"agree": 2, "disagree": 0}, "on_each_pair's_order": {"agree": 1, "disagree": 0}, "mean_difference": -1.75, "mean_absolute_difference_as_percent_of_the_mean_size": 3.1, "mean_absolute_difference_in_changes_between_members_as_percent_of_their_mean_size": 3.4}, "r2SCAN+rVV10 against r2SCAN": {"on_each_member's_sign": {"agree": 2, "disagree": 0}, "on_each_pair's_order": {"agree": 1, "disagree": 0}, "mean_difference": 0.8, "mean_absolute_difference_as_percent_of_the_mean_size": 1.4, "mean_absolute_difference_in_changes_between_members_as_percent_of_their_mean_size": 0.0}}}, {"quantity": "Griffith's toughness at its least, in MPa√m", "methods_and_checks": ["The work of separation is the energy to part the crystal at a cut, per unit area, and so is the sum of the two new faces' energies. The rigid one moves the two sides apart with no atom relaxed, and the traction is its slope with the opening. r²SCAN relaxed a member in VASP 6.6.1 (a patched build), and any other functional is a single point on its structures, strained to its own lattice but for HSE06 and r²SCAN+rVV10. On the cases calculated so far, the main method missed its check against published measurements, most of them taken from abstracts or at second hand: Griffith's toughness was off by 31% (0.18 MPa√m) at the median of 37 measured planes of brittle crystals, and too low in 25, and the order was right in 92% of the pairs whose measurements differ by over 30%. The plane of lowest toughness was one that is seen to cleave most readily in 36 of 47 crystals."], "members": [{"member": "(0 0 0 1)", "note": "The cut's two faces differ, and charge or a field can pass between them through so thin a slab. The work may then depend on its thickness. The rigid cut has no gap, as is usual for a polar cut, whose work may be much lower with a stepped cut in a larger cell than was searched.", "r2SCAN": 1.87}, {"member": "(1 0 -1 0)", "r2SCAN": 1.58}]}]}